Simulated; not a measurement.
{"material": "amorphous Si₄₉Sr₂₆Sc₂₅ oxynitride with 22% N", "family": "silicate, aluminate and oxynitride glasses", "design": {"Al": 0, "Mg": 0, "Sr": 26, "La": 0, "Y": 0, "Sc": 25, "Ta": 0, "Ti": 0, "nitrogen": 22}, "nominal_atomic_percent": {"Si": 19.96, "Sr": 10.59, "Sc": 10.18, "O": 46.23, "N": 13.04}, "method": "One small cell of this glass, which a learned potential quenched from the melt. r²SCAN in the DFT code relaxed the atoms without spin, in a cell whose volume the potential had set, and HSE06 was run on the result. A gap lies between a cell's highest filled and lowest empty levels at Γ, so tail and defect states count. The formation energy is from the elements' crystals and O₂ and N₂ molecules, with no correction. The quench is many orders of magnitude faster than any real melt's, and the glass has no hydrogen or pores, so a deposited film may be denser or lighter. This composition may crystallise, unmix or lose nitrogen when it is really melted.", "check_against_measurements": "None of these values has been checked against measurements.", "atoms_in_the_cell": {"N": 10, "O": 36, "Sc": 8, "Si": 15, "Sr": 9}, "shows_crystalline_order": false, "formation_energy_ev_per_atom": -2.828, "r2scan_gap_ev": 3.735, "hse06_gap_ev": 4.721, "relaxation": {"converged": true, "steps": 12, "energy_change_ev": -0.157, "largest_force_left_ev_per_angstrom": 0.042}, "structure_from_the_learned_potential": {"cubic_cell_side_angstrom": 10.267, "positions_angstrom": {"N": [[0.664, 0.791, 5.731], [3.266, 9.027, 10.177], [9.87, 4.207, 9.029], [8.647, 9.563, 5.067], [4.406, 2.398, 8.741], [2.483, 4.341, 9.596], [4.775, 8.905, 2.269], [9.716, 7.259, 7.532], [0.407, 9.019, 9.681], [2.3, 7.774, 7.776]], "O": [[7.658, 5.744, 4.942], [4.674, 1.364, 2.835], [1.531, 2.747, 7.661], [6.587, 3.164, 7.264], [5.895, 0.286, 0.548], [1.178, 6.917, 5.342], [2.317, 10.101, 2.356], [6.972, 0.24, 2.979], [0.424, 1.572, 2.972], [4.012, 7.868, 5.501], [4.201, 3.451, 1.129], [4.625, 4.98, 7.535], [4.299, 2.82, 6.072], [4.612, 5.95, 0.271], [3.584, 10.087, 7.164], [4.244, 5.475, 3.069], [6.724, 6.37, 2.349], [6.344, 0.489, 7.857], [2.549, 7.501, 2.307], [8.346, 1.675, 6.411], [8.105, 8.361, 9.43], [10.246, 3.393, 4.701], [9.309, 2.635, 0.916], [7.023, 3.937, 3.075], [1.365, 5.288, 7.276], [8.151, 2.064, 9.087], [1.718, 4.094, 2.366], [7.435, 4.45, 0.102], [2.562, 1.721, 0.276], [2.383, 2.253, 4.511], [9.315, 10.019, 7.694], [1.798, 6.723, 10.124], [8.727, 8.646, 2.483], [6.549, 8.272, 4.277], [9.194, 5.424, 2.689], [4.931, 7.951, 8.023]], "Sc": [[5.796, 4.675, 1.484], [4.877, 7.338, 3.629], [3.575, 6.094, 8.812], [10.1, 3.591, 2.571], [2.683, 1.552, 6.468], [4.652, 0.319, 9.049], [2.849, 5.532, 1.426], [2.707, 1.862, 2.36]], "Si": [[4.933, 3.405, 7.469], [3.166, 8.902, 1.652], [5.487, 0.156, 2.151], [7.315, 1.74, 7.715], [8.648, 3.471, 9.928], [9.35, 0.317, 6.138], [0.747, 1.957, 4.521], [7.776, 9.163, 3.714], [3.436, 3.003, 10.009], [0.991, 6.922, 6.936], [3.728, 8.434, 6.993], [9.478, 8.592, 8.544], [1.896, 8.253, 9.502], [7.685, 5.446, 3.358], [1.203, 4.149, 8.504]], "Sr": [[8.422, 0.223, 0.86], [9.486, 6.61, 0.535], [0.731, 8.766, 3.813], [2.603, 4.828, 4.841], [9.036, 4.513, 6.494], [7.134, 7.761, 6.539], [6.215, 2.253, 4.544], [5.969, 7.879, 0.224], [0.588, 1.233, 9.309]]}}, "structure_relaxed_by_dft": {"cubic_cell_side_angstrom": 10.267, "positions_angstrom": {"N": [[0.671, 0.788, 5.759], [3.27, 9.039, 10.201], [9.842, 4.19, 9.019], [8.658, 9.626, 5.026], [4.323, 2.32, 8.72], [2.464, 4.302, 9.619], [4.755, 8.858, 2.273], [9.744, 7.275, 7.473], [0.422, 9.002, 9.647], [2.363, 7.762, 7.78]], "O": [[7.562, 5.73, 4.942], [4.677, 1.321, 2.817], [1.512, 2.768, 7.644], [6.587, 3.174, 7.32], [5.876, 0.235, 0.522], [1.232, 6.905, 5.34], [2.337, 10.105, 2.388], [6.984, 0.205, 2.908], [0.445, 1.6, 3.006], [4.142, 7.872, 5.551], [4.181, 3.39, 1.14], [4.605, 4.932, 7.57], [4.355, 2.798, 6.067], [4.574, 5.915, 0.238], [3.522, 10.121, 7.139], [4.194, 5.509, 3.046], [6.678, 6.335, 2.34], [6.382, 0.495, 7.794], [2.435, 7.52, 2.266], [8.376, 1.718, 6.422], [8.127, 8.32, 9.428], [10.264, 3.413, 4.725], [9.311, 2.626, 0.928], [6.975, 3.91, 3.061], [1.407, 5.312, 7.328], [8.157, 2.036, 9.105], [1.66, 4.184, 2.384], [7.386, 4.371, 0.108], [2.46, 1.736, 0.332], [2.393, 2.276, 4.532], [9.245, 9.993, 7.68], [1.791, 6.718, 10.104], [8.81, 8.671, 2.461], [6.633, 8.248, 4.209], [9.141, 5.396, 2.727], [5.024, 8.233, 8.059]], "Sc": [[5.77, 4.624, 1.451], [4.951, 7.324, 3.643], [3.48, 5.968, 8.826], [10.085, 3.598, 2.59], [2.723, 1.613, 6.501], [4.71, 0.214, 8.979], [2.842, 5.562, 1.45], [2.698, 1.816, 2.373]], "Si": [[4.931, 3.362, 7.496], [3.143, 8.885, 1.658], [5.481, 0.104, 2.128], [7.342, 1.76, 7.717], [8.644, 3.46, 9.943], [9.347, 0.343, 6.143], [0.765, 1.969, 4.559], [7.827, 9.176, 3.666], [3.401, 2.95, 10.03], [1.039, 6.936, 6.93], [3.776, 8.474, 7.007], [9.484, 8.561, 8.53], [1.935, 8.253, 9.495], [7.621, 5.416, 3.36], [1.18, 4.148, 8.516]], "Sr": [[8.393, 0.229, 0.819], [9.598, 6.755, 0.705], [0.774, 8.828, 3.873], [2.567, 4.84, 4.802], [9.05, 4.636, 6.476], [7.118, 7.942, 6.514], [6.23, 2.202, 4.53], [5.955, 7.823, 0.173], [0.569, 1.227, 9.255]]}}, "run_times": ["a learned potential's quench at 7 K/ps in LAMMPS, 4 melts to a run, 4 runs (398 to 402 atoms): 4,528 to 4,970 s each on 4 vCPUs (AMD EPYC).", "a learned potential's quench of 6 small cells in LAMMPS (79 atoms): 316 s on 4 vCPUs (AMD EPYC).", "r²SCAN relaxation, 6 runs (78 to 81 atoms): 37 to 78 s each on 16 vCPUs (AMD EPYC).", "r²SCAN single point, 6 runs (78 to 81 atoms): 6 to 10 s each on 16 vCPUs (AMD EPYC).", "HSE06 single point, 6 runs (78 to 81 atoms): 13 to 22 s each on 16 vCPUs (AMD EPYC)."]}